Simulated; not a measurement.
{"formula": "La3As5O12", "space_group": "I-43m", "property": "Bader charges", "method": {"name": "r²SCAN, with Bader's analysis of the density", "program": "our DFT code", "known_error": "In our tests on over 100 crystals, our DFT code's and VASP's mean charges of an element differed by 0.01 e in the median, and by about 0.3 e at most, in perchlorates, where our DFT code's match a calculation with all the electrons."}, "notes": ["A Bader charge is not an oxidation state: in a salt it's usually smaller, and in an alloy it also counts how the atoms share the space.", "Our own script averages the atoms' charges, and gives any maximum of the density on a bond between two like atoms of a non-metal or metalloid to those atoms.", "The remaining notes are on the crystal's structure and ground state.", "The gap in r²SCAN is typically 20 to 30% too narrow, by our tests."], "caution": "The crystal's structure or ground state is in some doubt; see the notes after the results.", "structure": {"cell": {"a": 10.937}, "sites": [["La", "12d", 0.25, 0.5, 0], ["As", "8c", 0.2556, 0.2556, 0.2556], ["As", "12e", 0.2852, 0, 0], ["O", "24g", 0.0883, 0.0883, 0.3854], ["O", "24g", 0.1421, 0.1421, 0.6745]], "relaxed_in": "r²SCAN", "starting_structure": "a guess, made by putting other elements into a known structure and scaling its cell"}, "values": {"mean_charges_e": {"La": 2.22, "As": 1.76, "O": -1.29}, "mean_basin_volumes_Å3": {"La": 18.4, "As": 19.4, "O": 14.4}}, "ground_state": {"method": "r²SCAN", "program": "our DFT code", "energy_above_hull_meV_per_atom": 88, "magnetic_order": "none"}, "notes_on_the_results": {"notes": ["The remaining notes are on the crystal's structure and ground state.", "Another structure of this formula, one built by analogy with a form of Gd₃As₅O₁₂, in space group R3m, lies 14 meV per atom below the crystal."]}, "run_times": {"this_property": ["Our DFT code, r²SCAN single point with Bader charges (40 atoms, 4×4×4 k-mesh): 1.8 min on 4 vCPUs (Intel Xeon)."]}}